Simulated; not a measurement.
{"formula": "La5AuSn3", "space_group": "P6_3/mcm", "property": "Bader charges", "method": {"name": "r²SCAN, with Bader's analysis of the density", "program": "our DFT code", "known_error": "In our tests on over 100 crystals, our DFT code's and VASP's mean charges of an element differed by 0.01 e in the median, and by about 0.3 e at most, in perchlorates, where our DFT code's match a calculation with all the electrons."}, "notes": ["Sites are numbered by element in the order of the structure's list, and are given only where an element's atoms differ by 0.05 e or more.", "A Bader charge is not an oxidation state: in a salt it's usually smaller, and in an alloy it also counts how the atoms share the space.", "Our own script averages the atoms' charges, and gives any maximum of the density on a bond between two like atoms of a non-metal or metalloid to those atoms.", "Electrons between the atoms, as in an electride, count as an atom's unless the density has a maximum there.", "The values leave out spin–orbit coupling.", "The remaining notes are on the crystal's structure and ground state.", "r²SCAN can give a metal moments that are too large, or that the real one lacks, and can choose the wrong order."], "values": {"mean_charges_e": {"La": 1.31, "Au": -1.09, "Sn": -1.82}, "charges_of_unlike_sites_e": {"La1": 1.14, "La2": 1.42}, "mean_basin_volumes_Å3": {"La": 25.9, "Au": 30.0, "Sn": 42.6}}, "structure": {"cell": {"a": 9.733, "c": 7.007}, "sites": [["La", "4d", "1/3", "2/3", 0], ["La", "6g", 0.2682, 0, 0.25], ["Au", "2b", 0, 0, 0], ["Sn", "6g", 0.617, 0, 0.25]], "relaxed_in": "r²SCAN", "starting_structure": "a guess, made by putting other elements into another crystal's structure, and relaxing or resizing it with learned potentials"}, "ground_state": {"method": "r²SCAN", "program": "our DFT code", "energy_above_hull_meV_per_atom": 38, "magnetic_order": "ferromagnetic"}, "run_times": {"this_property": ["Our DFT code, r²SCAN single point with Bader charges (18 atoms, 252 k-points, spin-polarised): 86 s on 16 vCPUs (AMD EPYC)."]}}